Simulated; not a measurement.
{"material": "amorphous Al₃₆Si₃₆Ta₂₈ oxide", "family": "silicate, aluminate and oxynitride glasses", "design": {"Al": 36, "Mg": 0, "Sr": 0, "La": 0, "Y": 0, "Sc": 0, "Ta": 28, "Ti": 0, "nitrogen": 0}, "nominal_atomic_percent": {"Al": 12.16, "Si": 12.16, "Ta": 9.46, "O": 66.22}, "method": "One small cell of this glass, which a learned potential quenched from the melt. r²SCAN in the DFT code relaxed the atoms without spin, in a cell whose volume the potential had set, and HSE06 was run on the result. A gap lies between a cell's highest filled and lowest empty levels at Γ, so tail and defect states count. The formation energy is from the elements' crystals and O₂ and N₂ molecules, with no correction. The quench is many orders of magnitude faster than any real melt's, and the glass has no hydrogen or pores, so a deposited film may be denser or lighter. This composition may crystallise or unmix when it is really melted.", "check_against_measurements": "None of these values has been checked against measurements.", "atoms_in_the_cell": {"Al": 10, "O": 55, "Si": 10, "Ta": 8}, "shows_crystalline_order": false, "formation_energy_ev_per_atom": -2.966, "r2scan_gap_ev": 3.842, "hse06_gap_ev": 5.013, "relaxation": {"converged": true, "steps": 10, "energy_change_ev": -0.251, "largest_force_left_ev_per_angstrom": 0.059}, "structure_from_the_learned_potential": {"cubic_cell_side_angstrom": 10.683, "positions_angstrom": {"Al": [[3.767, 1.656, 7.3], [9.283, 2.359, 7.118], [9.176, 1.18, 1.307], [9.56, 7.072, 3.735], [0.44, 10.047, 10.095], [8.288, 10.357, 3.245], [5.212, 4.868, 4.21], [3.342, 4.204, 9.4], [7.986, 2.991, 9.532], [9.5, 2.688, 4.135]], "O": [[10.376, 4.752, 0.729], [5.149, 3.42, 3.181], [8.308, 10.264, 1.373], [6.735, 4.903, 4.948], [0.444, 3.053, 4.574], [1.072, 9.551, 6.442], [7.946, 7.652, 10.447], [3.809, 2.485, 8.972], [9.799, 3.226, 8.58], [0.01, 0.734, 0.58], [2.767, 2.486, 6.144], [1.15, 9.901, 2.531], [8.347, 4.718, 9.985], [5.447, 1.762, 6.856], [9.12, 5.995, 5.004], [0.534, 7.403, 3.399], [10.078, 1.009, 6.431], [8.926, 6.522, 2.074], [3.302, 7.424, 6.759], [6.26, 3.174, 9.675], [8.882, 8.689, 3.225], [4.183, 4.564, 0.275], [2.865, 7.863, 2.14], [2.093, 2.474, 0.99], [10.496, 8.65, 0.304], [3.237, 1.107, 2.749], [4.665, 6.194, 3.283], [1.626, 4.437, 9.436], [8.822, 3.804, 2.988], [3.759, 5.235, 8.102], [9.215, 9.194, 6.303], [9.224, 1.199, 3.149], [6.657, 5.032, 1.288], [6.769, 10.617, 3.951], [7.933, 5.167, 7.314], [7.43, 7.833, 7.715], [4.997, 7.074, 0.881], [2.478, 8.853, 4.459], [3.977, 4.976, 5.492], [8.49, 2.564, 0.528], [9.877, 6.375, 8.848], [6.099, 5.944, 9.53], [4.792, 1.824, 0.716], [6.851, 8.397, 5.233], [5.788, 0.662, 9.192], [1.699, 5.272, 6.264], [10.378, 10.181, 8.58], [5.294, 8.694, 2.992], [4.639, 9.758, 5.381], [2.634, 3.942, 3.265], [3.254, 0.0, 7.408], [2.16, 10.308, 10.538], [7.86, 1.846, 8.071], [8.771, 3.341, 5.693], [7.01, 10.286, 7.088]], "Si": [[5.177, 2.024, 9.867], [7.64, 8.919, 6.555], [8.115, 4.939, 5.703], [6.495, 0.954, 7.73], [4.433, 7.455, 2.362], [5.47, 5.626, 0.321], [10.371, 10.177, 6.963], [5.823, 9.379, 4.373], [1.7, 8.457, 3.125], [3.227, 5.791, 6.717]], "Ta": [[7.807, 6.382, 8.828], [2.06, 3.797, 5.057], [10.516, 4.764, 9.547], [3.78, 2.814, 2.078], [8.915, 8.35, 1.146], [2.962, 9.235, 6.233], [8.527, 4.652, 1.414], [1.895, 0.603, 1.402]]}}, "structure_relaxed_by_dft": {"cubic_cell_side_angstrom": 10.683, "positions_angstrom": {"Al": [[3.722, 1.639, 7.36], [9.215, 2.403, 7.091], [9.197, 1.177, 1.292], [9.582, 7.072, 3.713], [0.442, 10.046, 10.05], [8.298, 10.334, 3.239], [5.132, 4.831, 4.193], [3.369, 4.282, 9.36], [7.978, 3.029, 9.52], [9.453, 2.718, 4.13]], "O": [[10.391, 4.725, 0.708], [5.195, 3.266, 3.347], [8.337, 10.255, 1.379], [6.656, 5.034, 4.943], [0.355, 3.143, 4.655], [1.084, 9.665, 6.319], [7.963, 7.65, 10.444], [3.792, 2.518, 9.018], [9.783, 3.249, 8.542], [0.028, 0.677, 0.583], [2.651, 2.495, 6.275], [1.126, 9.827, 2.622], [8.376, 4.744, 9.952], [5.392, 1.778, 6.872], [9.109, 5.996, 4.973], [0.569, 7.301, 3.367], [10.035, 1.074, 6.396], [8.946, 6.526, 2.045], [3.279, 7.474, 6.835], [6.263, 3.226, 9.646], [8.898, 8.676, 3.229], [4.213, 4.717, 0.145], [2.888, 7.89, 2.083], [2.124, 2.304, 1.244], [10.485, 8.649, 0.274], [3.418, 0.736, 2.732], [4.586, 6.068, 3.139], [1.643, 4.475, 9.39], [8.785, 3.825, 2.958], [3.82, 5.24, 8.03], [9.21, 9.3, 6.22], [9.221, 1.208, 3.143], [6.68, 5.062, 1.215], [6.769, 10.596, 3.929], [7.925, 5.228, 7.271], [7.581, 7.907, 7.732], [5.087, 7.158, 0.859], [2.538, 8.652, 4.476], [3.86, 5.018, 5.443], [8.51, 2.562, 0.505], [9.925, 6.39, 8.869], [6.145, 6.039, 9.466], [4.82, 1.94, 0.755], [6.827, 8.424, 5.29], [5.763, 0.724, 9.232], [1.654, 5.311, 6.344], [10.41, 10.204, 8.514], [5.299, 8.6, 3.062], [4.625, 9.806, 5.382], [2.691, 3.665, 3.427], [3.248, 10.654, 7.462], [2.158, 10.236, 10.527], [7.822, 1.882, 8.07], [8.649, 3.356, 5.659], [6.989, 10.332, 7.112]], "Si": [[5.172, 2.102, 9.894], [7.656, 8.991, 6.555], [8.05, 4.986, 5.656], [6.444, 0.988, 7.76], [4.438, 7.418, 2.332], [5.491, 5.708, 0.251], [10.391, 10.245, 6.892], [5.81, 9.374, 4.384], [1.731, 8.373, 3.129], [3.192, 5.84, 6.712]], "Ta": [[7.859, 6.408, 8.788], [2.014, 3.802, 5.16], [10.535, 4.761, 9.523], [3.845, 2.513, 2.312], [8.917, 8.355, 1.123], [2.976, 9.243, 6.217], [8.534, 4.681, 1.371], [1.913, 0.44, 1.438]]}}, "run_times": ["a learned potential's quench at 7 K/ps in LAMMPS, 4 melts to a run, 4 runs (397 to 400 atoms): 4,213 to 4,289 s each on 4 vCPUs (AMD EPYC).", "a learned potential's quench of 6 small cells in LAMMPS (83 atoms): 212 s on 4 vCPUs (AMD EPYC).", "r²SCAN relaxation, 6 runs (83 atoms): 46 to 115 s each on 16 vCPUs (AMD EPYC, Intel Xeon).", "r²SCAN single point, 6 runs (83 atoms): 7 to 28 s each on 16 vCPUs (AMD EPYC, Intel Xeon).", "HSE06 single point, 6 runs (83 atoms): 36 to 131 s each on 16 vCPUs (AMD EPYC, Intel Xeon)."]}